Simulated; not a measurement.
{"material": "Pm-3m ScRh₃(110) on F-43m BeTe(110)", "family": "metals on semiconductors and insulators", "design": {"substrate": "BeTe", "film": "ScRh3", "fit": 1}, "method": "One abrupt interface between two stoichiometric slabs in vacuum, at 0 K, with the film strained to the substrate. Each crystal was relaxed beforehand in r²SCAN+rVV10 in VASP. The learned potential PET-MAD ranked its faces and endings, and with D3 chose the arrangement, and but for a ferromagnet set the film's thinning and inner displacements and each slab's far face, which DFT holds as they are. r²SCAN+rVV10 in our DFT code (PAW, 480 eV, dipole correction) relaxed up to 6 Å on each side of the interface, and the same atoms of each slab alone, for up to three pairs of endings. The values are those of the pair with the highest work of separation less what its two cuts cost in the potential. Band edges are those of the unstrained bulk crystals in HSE06, plus any spin–orbit shift from r²SCAN in VASP, lined up by the atoms' potentials in each slab's middle, and followed to the interface along any field there.", "check_against_measurements": {"summary": "The barriers were compared with published measurements on 249 pairs, whatever face was measured and with a pair's two barriers related by its measured gap, and were 0.45 eV off for electrons and 0.53 for holes (root mean square), with the largest misses on wide gaps. Their differences between two substrates under one metal beat predicting none, though for electrons only narrowly without the gaps of over 5 eV, but those between two metals on one substrate didn't: they were 0.44 eV off against 0.38, though 70% of those measured at 0.2 eV or more had the right sign. The works were compared with those of 62 pairs, mostly from liquid drops on ceramics or glass and then raised by 28% (the median by which the solid metals' calculated surface energies exceed their liquids' measured surface tensions), and were 0.76 J/m² too high on average, most of all on nitrides, SiC and diamond, and their differences were worse than predicting none (1.04 against 0.54 J/m²). The dipole is unchecked. Where two metals' barriers were calculated to differ by 0.65 eV or more, the measured difference was typically a third of that, so a ranking of metals is the calculation's, and may not hold in real contacts. The 25 electron barriers that were calculated at 0.6 eV or less, with 1.5 eV or more for holes, were 0.5 eV too low on average. About a fifth of the library was added after this comparison: most of its magnets, ordered alloys and semimetals, every crystal of over 24 atoms, and those with Pr, Nd or a noble gas. Eleven electron barriers with those metals, seven of them Cr's, were then 0.77 eV off, or 0.43 without Cr on BN, which was 2.2 eV too low. Three more were stopped unfinished.", "properties": {"electron barrier": {"bar": "missed, with an error in a change of substrate of 0.63 eV, against a bar of 0.40 and 1.31 for predicting no change", "least_change_taken_as_resolved": "0.65 eV"}, "hole barrier": {"bar": "missed, with an error in a change of substrate of 0.80 eV, against a bar of 0.40 and 1.71 for predicting no change", "least_change_taken_as_resolved": "0.8 eV"}}, "failed": {"a barrier's change between two metals on one substrate": "an error of 0.44 eV, against a bar of 0.40 and 0.38 for predicting no change", "work of separation": "an error in a change of 1.04 J/m², against a bar of 0.45 and 0.54 for predicting no change"}}, "warnings": ["Nothing tests whether the two crystals would react, or whether this interface could be grown. Other faces, endings or oxygen contents can give very different values."], "caution": "Some of these results are doubtful; see the notes after them.", "substrate": {"formula": "BeTe", "space_group": "F-43m", "lattice_lengths_A": [5.645, 5.645, 5.645], "face": "(110)", "cells_in_the_ending": 1, "outer_planes_before_relaxing": "BeTe, BeTe at 2.0 Å", "hse06_gap_eV": 2.38, "spin_orbit_coupling_included": true, "bare_ionisation_energy_eV": 5.42, "bare_electron_affinity_eV": 3.03}, "film": {"formula": "ScRh3", "space_group": "Pm-3m", "lattice_lengths_A": [3.891, 3.891, 3.891], "face": "(110)", "cells_in_the_ending": 1, "outer_planes_before_relaxing": "Rh₂, ScRh at 1.4 Å, Rh₂ at 2.8 Å", "bare_work_function_eV": 4.42}, "fit": "1 cell of ScRh₃(110) on 1 of BeTe(110), with [001] along [1-10], in 22.5 Å² and 40 atoms; the film is strained by +2.6% and +2.6% in the plane and −1.5% along its normal", "values": {"electron_barrier_eV": 1.19, "hole_barrier_eV": 1.2, "work_of_separation_J_per_m2": 2.35, "shortest_distance_across_A": 2.1, "interface_dipole_eV": 0.2}, "standard_errors": {}, "definitions": {"electron_barrier_eV": "The substrate's conduction edge less the Fermi level.", "hole_barrier_eV": "The Fermi level less the substrate's valence edge.", "work_of_separation_J_per_m2": "The energy to part the interface into two relaxed slabs, with the film still strained.", "shortest_distance_across_A": "The shortest distance between an atom of the substrate and one of the film.", "interface_dipole_eV": "How far joining raises the film's levels against the substrate's, from where a common vacuum level puts them."}, "search": ["the learned potential PET-MAD, with D3's dispersion, relaxed 32 placings of 2 pairs of endings, and has a work of separation of 2.34 J/m² for this one", "BeTe ends, before relaxing and in one cell of its face, in BeTe, BeTe at 2.0 Å", "ScRh₃ ends, before relaxing and in one cell of its face, in Rh₂, ScRh at 1.4 Å, Rh₂ at 2.8 Å"], "other_endings": ["in the same DFT with ScRh₃ ending in ScRh, Rh₂ at 1.4 Å, ScRh at 2.8 Å, which ranks 0.67 J/m² behind: electron barrier 0.65 eV, hole barrier 1.73 eV, dipole +0.14 eV and work of separation 1.69 J/m²"], "bonding": "shortest distance across 2.10 Å (Rh–Be, the film's atom first); contacts within 1.17 times their covalent radii and 0.7 Å of both atoms' shortest: Rh–Be 8.9 per nm² at 2.10–2.15 Å, Rh–Te 8.9 per nm² at 2.71 Å, Sc–Te 4.4 per nm² at 2.88 Å", "structure": {"cell_A": [[3.992, 0.0, 0.0], [0.0, 5.645, 0.0], [0.0, 0.0, 46.08]], "symbols": "Be Te Be Te Be Te Be Te Be Te Be Te Be Te Be Te Be Te Be Te Sc Rh Rh Rh Sc Rh Rh Rh Sc Rh Rh Rh Sc Rh Rh Rh Sc Rh Rh Rh", "substrate_atoms": 20, "positions_from_the_learned_potential_A": [[2.0, 2.41, 7.77], [0.01, 1.3, 7.13], [0.0, 0.01, 9.21], [2.0, 4.24, 9.29], [2.0, 2.81, 11.28], [0.0, 1.4, 11.25], [0.0, 0.0, 13.25], [2.0, 4.23, 13.25], [2.0, 2.82, 15.25], [0.0, 1.41, 15.25], [0.0, 0.0, 17.24], [2.0, 4.23, 17.24], [2.0, 2.82, 19.24], [0.0, 1.41, 19.24], [0.0, 5.62, 21.17], [2.0, 4.25, 21.25], [1.99, 2.82, 23.21], [3.99, 1.43, 23.12], [0.01, 0.69, 25.35], [1.98, 3.69, 25.55], [1.98, 3.48, 38.95], [1.98, 0.66, 38.91], [3.98, 2.06, 37.75], [3.98, 4.9, 37.75], [1.98, 0.66, 36.34], [1.98, 3.48, 36.4], [3.97, 4.89, 35.04], [3.97, 2.07, 35.04], [1.98, 3.48, 33.68], [1.98, 0.66, 33.68], [3.97, 2.07, 32.33], [3.97, 4.89, 32.33], [1.98, 0.67, 30.94], [1.98, 3.49, 31.03], [3.97, 4.93, 29.63], [3.97, 2.04, 29.65], [1.98, 3.5, 28.42], [1.98, 0.69, 28.16], [3.98, 2.13, 26.94], [3.98, 4.93, 26.9]], "relaxed_positions_A": [[2.0, 2.41, 7.77], [0.01, 1.3, 7.13], [0.0, 0.01, 9.21], [2.0, 4.24, 9.29], [2.0, 2.81, 11.28], [0.0, 1.4, 11.25], [0.0, 0.0, 13.25], [2.0, 4.23, 13.25], [2.0, 2.82, 15.25], [0.0, 1.41, 15.25], [0.0, 0.0, 17.24], [2.0, 4.23, 17.24], [2.0, 2.82, 19.24], [0.0, 1.41, 19.24], [-0.0, 5.62, 21.2], [1.99, 4.24, 21.25], [1.99, 2.83, 23.24], [3.99, 1.43, 23.14], [0.0, 0.68, 25.38], [1.98, 3.68, 25.58], [1.99, 3.48, 38.97], [1.99, 0.66, 38.93], [3.98, 2.06, 37.77], [3.98, 4.9, 37.77], [1.98, 0.66, 36.36], [1.98, 3.48, 36.42], [3.98, 4.89, 35.06], [3.98, 2.07, 35.06], [1.98, 3.48, 33.7], [1.98, 0.66, 33.7], [3.98, 2.07, 32.35], [3.98, 4.89, 32.35], [1.98, 0.65, 30.9], [1.98, 3.48, 31.06], [3.98, 4.9, 29.66], [3.98, 2.04, 29.67], [1.98, 3.46, 28.45], [1.98, 0.66, 28.12], [3.98, 2.14, 26.97], [3.98, 4.91, 26.94]], "largest_force_eV_per_A": 0.016}, "notes_on_the_results": {"known_limit": "The crystals have begun to react or mix, which the values include, where atoms have lost at least half of their shortest bonds to their own crystal and are bonded to the other: 1 Be of BeTe (from Te to Rh) and 1 Te of BeTe (from Be to Rh). Against measurements of liquid metals on crystals with a gap, this method's works of separation did worse than predicting no change. They are those of ideal, clean faces, and can be many times the measured ones, above all on diamond, SiC and nitrides. Where a line on other endings gives only their values, their warnings weren't printed. Such an ending may have a field, charge in its bands, next to no gap or rearranged atoms, as about half of those in a test of junctions did. Our DFT code often warns that a k-mesh, which is shifted off Γ, lacks the crystal's symmetry. For 107 bulk crystals with that warning, the HSE06 gaps were within 0.1 eV of VASP's. Its effect on the slabs is untested."}, "run_times": ["structure search with the learned potential PET-MAD and D3 (40 atoms): 108 s on 16 vCPUs (AMD EPYC).", "r²SCAN+rVV10 potentials and edges of a bulk crystal in our DFT code (2 atoms): 4 s on 16 vCPUs (AMD EPYC).", "HSE06 band edges of a bulk crystal in our DFT code (2 atoms): 6 s on 16 vCPUs (Intel Xeon).", "r²SCAN+rVV10 relaxation of a slab in our DFT code, 5 runs (20 to 40 atoms): 15 to 91 s each on 16 vCPUs (AMD EPYC).", "r²SCAN+rVV10 single point of a slab in our DFT code, 5 runs (20 to 40 atoms): 11 to 98 s each on 16 vCPUs (AMD EPYC, Intel Xeon)."]}